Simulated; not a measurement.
{"series": "Adsorption of the compounds MCl4 on bare α-Al₂O₃(0001), beyond DFT", "what_changes": "the central atom M", "about": "These values are gathered from the members' own records, and the series may have further members that aren't given here. A pair of members is compared in the methods that have both. The methods disagree on it if two put it in opposite orders, each by more than any stated margin, and it's otherwise too close to tell if one is within that margin. Signs are counted likewise. A percentage is null where the mean size is within the margin. Agreement between methods doesn't show that they're right.", "quantities": [{"quantity": "adsorption energy, in eV", "methods_and_checks": ["Plane-wave PAW DFT, with one adsorbate in a periodic slab's cell. A learned potential proposed the poses, r²SCAN+rVV10 relaxed the best, and the other functionals took its lowest structure, which they relaxed again on metals and left as it was elsewhere, so another form may be lower in them. Each value is for the lowest structure found in which the adsorbate stays whole, counted from the clean slab and the free adsorbate, and is negative for binding. A member that reacted in every start, or in effect in its lowest structure, is missing. Reactions weren't searched for and no barrier was calculated, so a member with no remark on a lower product may be only metastable too. Members can also differ in their cell, as each one's coverage shows, and unlike surfaces in their slab's thickness and in how fully they're ended. The methods beyond DFT are single points on r²SCAN+rVV10's structures. The RPA takes the whole slab and PBEsol's orbitals, and rSE adds renormalised single excitations. A CCSD(T)-corrected value is RPA+rSE's on the slab, or failing that r²SCAN+rVV10's, plus CCSD(T)'s difference from it on a capped cluster."], "members": [{"member": "SiCl4", "note": "0.7 per nm²; Cl bonded to the surface's Al at 2.48 Å; the search also met a lower product of a reaction, at -2.23 eV in r²SCAN+rVV10; in r²SCAN+rVV10 its class is unchecked against measurements; in RPA+rSE its class is unchecked against measurements", "RPA+rSE": -0.66, "RPA": -0.49, "r²SCAN+rVV10": -0.71, "rev-vdW-DF2": -0.61, "RPBE-D3": -0.64, "HSE06-D3": -0.9, "ωB97M-V": -0.74}, {"member": "TiCl4", "note": "0.7 per nm²; Ti bonded to the surface's O at 1.96 Å, with 2 Ti–Cl bonds much stretched; in r²SCAN+rVV10 its class is unchecked against measurements; its own record has a doubt; in RPA+rSE its class is unchecked against measurements", "RPA+rSE": -3.74, "RPA": -3.08, "r²SCAN+rVV10": -3.48, "rev-vdW-DF2": -3.15, "RPBE-D3": -3.04, "HSE06-D3": -3.72, "ωB97M-V": -3.47}, {"member": "ZrCl4", "note": "0.7 per nm²; Zr bonded to the surface's O at 2.08 Å; in r²SCAN+rVV10 its class is unchecked against measurements; in RPA+rSE its class is unchecked against measurements", "RPA+rSE": -4.37, "RPA": -4.04, "r²SCAN+rVV10": -4.38, "rev-vdW-DF2": -3.99, "RPBE-D3": -3.77, "HSE06-D3": -4.66, "ωB97M-V": -4.51}, {"member": "HfCl4", "note": "0.7 per nm²; Hf bonded to the surface's O at 2.07 Å; the search also met a lower product of a reaction, at -4.51 eV in r²SCAN+rVV10; in r²SCAN+rVV10 its class is unchecked against measurements; in RPA+rSE its class is unchecked against measurements", "RPA+rSE": -4.35, "RPA": -4.03, "r²SCAN+rVV10": -4.37, "rev-vdW-DF2": -3.95, "RPBE-D3": -3.69, "HSE06-D3": -4.61, "ωB97M-V": -4.49}], "agreement": {"margin": 0.05, "all methods": {"on_each_member's_sign": {"agree": 4, "disagree": 0}, "on_each_pair's_order": {"agree": 5, "disagree": 0, "too_close_to_tell": 1}}, "RPA against RPA+rSE": {"on_each_member's_sign": {"agree": 4, "disagree": 0}, "on_each_pair's_order": {"agree": 5, "disagree": 0, "too_close_to_tell": 1}, "mean_difference": 0.37, "mean_absolute_difference_as_percent_of_the_mean_size": 11.3, "mean_absolute_difference_in_changes_between_members_as_percent_of_their_mean_size": 12.6}, "r²SCAN+rVV10 against RPA+rSE": {"on_each_member's_sign": {"agree": 4, "disagree": 0}, "on_each_pair's_order": {"agree": 5, "disagree": 0, "too_close_to_tell": 1}, "mean_difference": 0.045, "mean_absolute_difference_as_percent_of_the_mean_size": 2.6, "mean_absolute_difference_in_changes_between_members_as_percent_of_their_mean_size": 8.0}, "rev-vdW-DF2 against RPA+rSE": {"on_each_member's_sign": {"agree": 4, "disagree": 0}, "on_each_pair's_order": {"agree": 5, "disagree": 0, "too_close_to_tell": 1}, "mean_difference": 0.355, "mean_absolute_difference_as_percent_of_the_mean_size": 10.8, "mean_absolute_difference_in_changes_between_members_as_percent_of_their_mean_size": 14.0}, "RPBE-D3 against RPA+rSE": {"on_each_member's_sign": {"agree": 4, "disagree": 0}, "on_each_pair's_order": {"agree": 5, "disagree": 0, "too_close_to_tell": 1}, "mean_difference": 0.495, "mean_absolute_difference_as_percent_of_the_mean_size": 15.1, "mean_absolute_difference_in_changes_between_members_as_percent_of_their_mean_size": 17.9}, "HSE06-D3 against RPA+rSE": {"on_each_member's_sign": {"agree": 4, "disagree": 0}, "on_each_pair's_order": {"agree": 5, "disagree": 0, "too_close_to_tell": 1}, "mean_difference": -0.193, "mean_absolute_difference_as_percent_of_the_mean_size": 6.2, "mean_absolute_difference_in_changes_between_members_as_percent_of_their_mean_size": 8.1}, "ωB97M-V against RPA+rSE": {"on_each_member's_sign": {"agree": 4, "disagree": 0}, "on_each_pair's_order": {"agree": 5, "disagree": 0, "too_close_to_tell": 1}, "mean_difference": -0.0225, "mean_absolute_difference_as_percent_of_the_mean_size": 4.8, "mean_absolute_difference_in_changes_between_members_as_percent_of_their_mean_size": 11.0}}}]}